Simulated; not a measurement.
{"series": "Nb clusters on monolayer h-BN", "what_changes": "the number of atoms", "about": "These values are gathered from the members' own records, and the series may have further members that aren't given here. A pair of members is compared in the methods that have both. The methods disagree on it if two put it in opposite orders, each by more than any stated margin, and it's otherwise too close to tell if one is within that margin. Signs are counted likewise. A percentage is null where the mean size is within the margin. Agreement between methods doesn't show that they're right.", "quantities": [{"quantity": "binding of the last atom, against a lone adatom, in eV", "methods_and_checks": ["Slab DFT in our DFT code, on the lowest flat and heaped clusters that a search with learned potentials and DFT found. Each semilocal method relaxed those, and any hybrid's or VASP's values are single points. A positive binding is a gain. One that breaks or much stretches a bond of the slab counts as reacted, and is used only where no other was found, or where most clusters react. A cluster is heaped if an atom sits on top of others, or stands over 1.2 Å above one and clearly further from the slab, so an upright one counts. Any other is called flat, and can be tilted, puckered or even three-dimensional. Either may be a saddle. This method missed our own marks against measurements. In r²SCAN+rVV10, dimers' binding on metals had a median error of 47% (0.09 eV; always guessing the measured median gives 34%), too strong in 6 of 14, with the right sign in 10 of 11 changes over 0.1 eV. Lone atoms' binding, nearly all on metals, had a median error of 26% (0.53 eV; always guessing the measured median gives 15%), too strong in 21 of 26, with the right sign in 48 of 62 changes over 0.1 eV. Whether the flat cluster of six is the lower gave the observed wetting in 50 of 59 pairs, and wrongly said 'wets' in 9 and 'does not wet' in 0, while guessing that metals alone are wetted gets 50. No nitride, silica or passivated face was among these. The search can miss a form's lowest cluster, and the slab, its mesh or a sheet's cell can be too small. A search of twice the effort from another seed, on 25 random pairs whose surface mostly stays intact, ended over 0.1 eV lower for 8 of 129 structures and as much higher for 1 (by at most 1.2 eV, or 11% of that one's binding against free atoms). It found 6 forms that the first hadn't, and missed 3. With a denser mesh (and a metal one layer thicker) or a wider sheet, the binding per atom of 12 clusters of four against free atoms moved by at most 0.09 eV (2%). Heaped less flat moved by at most 0.11 eV (10% of its mean size), but for one case whose new search missed the lowest heap, by 2.0 eV."], "members": [{"member": "2 atoms", "note": "Its own record lists doubts.", "r²SCAN+rVV10": 3.1, "PBEsol": 4.54, "rev-vdW-DF2": 4.34, "HSE06+D3(BJ)": 3.05}, {"member": "3 atoms", "note": "Its own record lists doubts.", "r²SCAN+rVV10": 4.47, "PBEsol": 5.61, "rev-vdW-DF2": 5.16}, {"member": "4 atoms", "note": "Its own record lists doubts.", "r²SCAN+rVV10": 3.03, "PBEsol": 3.72, "rev-vdW-DF2": 3.44}, {"member": "5 atoms", "note": "Its own record lists doubts.", "r²SCAN+rVV10": 3.93, "PBEsol": 4.75, "rev-vdW-DF2": 4.61}, {"member": "6 atoms", "note": "Its own record lists doubts.", "r²SCAN+rVV10": 3.86, "PBEsol": 4.73, "rev-vdW-DF2": 4.45}], "agreement": {"margin": 0.05, "all methods": {"on_each_member's_sign": {"agree": 5, "disagree": 0}, "on_each_pair's_order": {"agree": 9, "disagree": 0, "too_close_to_tell": 1}}, "PBEsol against r²SCAN+rVV10": {"on_each_member's_sign": {"agree": 5, "disagree": 0}, "on_each_pair's_order": {"agree": 9, "disagree": 0, "too_close_to_tell": 1}, "mean_difference": 0.992, "mean_absolute_difference_as_percent_of_the_mean_size": 27.0, "mean_absolute_difference_in_changes_between_members_as_percent_of_their_mean_size": 49.1}, "rev-vdW-DF2 against r²SCAN+rVV10": {"on_each_member's_sign": {"agree": 5, "disagree": 0}, "on_each_pair's_order": {"agree": 10, "disagree": 0}, "mean_difference": 0.722, "mean_absolute_difference_as_percent_of_the_mean_size": 19.6, "mean_absolute_difference_in_changes_between_members_as_percent_of_their_mean_size": 47.4}}}, {"quantity": "energy per atom over the bulk metal, in eV", "methods_and_checks": ["Slab DFT in our DFT code, on the lowest flat and heaped clusters that a search with learned potentials and DFT found. Each semilocal method relaxed those, and any hybrid's or VASP's values are single points. A positive binding is a gain. One that breaks or much stretches a bond of the slab counts as reacted, and is used only where no other was found, or where most clusters react. A cluster is heaped if an atom sits on top of others, or stands over 1.2 Å above one and clearly further from the slab, so an upright one counts. Any other is called flat, and can be tilted, puckered or even three-dimensional. Either may be a saddle. This method missed our own marks against measurements. In r²SCAN+rVV10, dimers' binding on metals had a median error of 47% (0.09 eV; always guessing the measured median gives 34%), too strong in 6 of 14, with the right sign in 10 of 11 changes over 0.1 eV. Lone atoms' binding, nearly all on metals, had a median error of 26% (0.53 eV; always guessing the measured median gives 15%), too strong in 21 of 26, with the right sign in 48 of 62 changes over 0.1 eV. Whether the flat cluster of six is the lower gave the observed wetting in 50 of 59 pairs, and wrongly said 'wets' in 9 and 'does not wet' in 0, while guessing that metals alone are wetted gets 50. No nitride, silica or passivated face was among these. The search can miss a form's lowest cluster, and the slab, its mesh or a sheet's cell can be too small. A search of twice the effort from another seed, on 25 random pairs whose surface mostly stays intact, ended over 0.1 eV lower for 8 of 129 structures and as much higher for 1 (by at most 1.2 eV, or 11% of that one's binding against free atoms). It found 6 forms that the first hadn't, and missed 3. With a denser mesh (and a metal one layer thicker) or a wider sheet, the binding per atom of 12 clusters of four against free atoms moved by at most 0.09 eV (2%). Heaped less flat moved by at most 0.11 eV (10% of its mean size), but for one case whose new search missed the lowest heap, by 2.0 eV."], "members": [{"member": "2 atoms", "note": "Its own record lists doubts.", "r²SCAN+rVV10": 4.28, "PBEsol": 4.32, "rev-vdW-DF2": 4.12}, {"member": "3 atoms", "note": "Its own record lists doubts.", "r²SCAN+rVV10": 3.31, "PBEsol": 3.2, "rev-vdW-DF2": 3.13}, {"member": "4 atoms", "note": "Its own record lists doubts.", "r²SCAN+rVV10": 3.18, "PBEsol": 3.12, "rev-vdW-DF2": 3.06}, {"member": "5 atoms", "note": "Its own record lists doubts.", "r²SCAN+rVV10": 2.92, "PBEsol": 2.86, "rev-vdW-DF2": 2.78}, {"member": "6 atoms", "note": "Its own record lists doubts.", "r²SCAN+rVV10": 2.77, "PBEsol": 2.69, "rev-vdW-DF2": 2.63}], "agreement": {"margin": 0.04, "all methods": {"on_each_member's_sign": {"agree": 5, "disagree": 0}, "on_each_pair's_order": {"agree": 10, "disagree": 0}}, "PBEsol against r²SCAN+rVV10": {"on_each_member's_sign": {"agree": 5, "disagree": 0}, "on_each_pair's_order": {"agree": 10, "disagree": 0}, "mean_difference": -0.054, "mean_absolute_difference_as_percent_of_the_mean_size": 2.1, "mean_absolute_difference_in_changes_between_members_as_percent_of_their_mean_size": 9.4}, "rev-vdW-DF2 against r²SCAN+rVV10": {"on_each_member's_sign": {"agree": 5, "disagree": 0}, "on_each_pair's_order": {"agree": 10, "disagree": 0}, "mean_difference": -0.148, "mean_absolute_difference_as_percent_of_the_mean_size": 4.5, "mean_absolute_difference_in_changes_between_members_as_percent_of_their_mean_size": 4.1}}}, {"quantity": "heaped less flat, for the whole cluster (positive if flat is lower), in eV", "methods_and_checks": ["Slab DFT in our DFT code, on the lowest flat and heaped clusters that a search with learned potentials and DFT found. Each semilocal method relaxed those, and any hybrid's or VASP's values are single points. A positive binding is a gain. One that breaks or much stretches a bond of the slab counts as reacted, and is used only where no other was found, or where most clusters react. A cluster is heaped if an atom sits on top of others, or stands over 1.2 Å above one and clearly further from the slab, so an upright one counts. Any other is called flat, and can be tilted, puckered or even three-dimensional. Either may be a saddle. This method missed our own marks against measurements. In r²SCAN+rVV10, dimers' binding on metals had a median error of 47% (0.09 eV; always guessing the measured median gives 34%), too strong in 6 of 14, with the right sign in 10 of 11 changes over 0.1 eV. Lone atoms' binding, nearly all on metals, had a median error of 26% (0.53 eV; always guessing the measured median gives 15%), too strong in 21 of 26, with the right sign in 48 of 62 changes over 0.1 eV. Whether the flat cluster of six is the lower gave the observed wetting in 50 of 59 pairs, and wrongly said 'wets' in 9 and 'does not wet' in 0, while guessing that metals alone are wetted gets 50. No nitride, silica or passivated face was among these. The search can miss a form's lowest cluster, and the slab, its mesh or a sheet's cell can be too small. A search of twice the effort from another seed, on 25 random pairs whose surface mostly stays intact, ended over 0.1 eV lower for 8 of 129 structures and as much higher for 1 (by at most 1.2 eV, or 11% of that one's binding against free atoms). It found 6 forms that the first hadn't, and missed 3. With a denser mesh (and a metal one layer thicker) or a wider sheet, the binding per atom of 12 clusters of four against free atoms moved by at most 0.09 eV (2%). Heaped less flat moved by at most 0.11 eV (10% of its mean size), but for one case whose new search missed the lowest heap, by 2.0 eV."], "members": [{"member": "4 atoms", "note": "Its own record lists doubts.", "r²SCAN+rVV10": 0.42, "PBEsol": 0.44, "rev-vdW-DF2": 0.32, "HSE06+D3(BJ)": 0.49}, {"member": "5 atoms", "note": "Its own record lists doubts.", "r²SCAN+rVV10": -0.73, "PBEsol": -0.54, "rev-vdW-DF2": -0.66}, {"member": "6 atoms", "note": "Its own record lists doubts.", "r²SCAN+rVV10": -1.32, "PBEsol": -1.21, "rev-vdW-DF2": -1.3, "HSE06+D3(BJ)": -1.22}], "agreement": {"margin": 0.05, "all methods": {"on_each_member's_sign": {"agree": 3, "disagree": 0}, "on_each_pair's_order": {"agree": 3, "disagree": 0}}, "PBEsol against r²SCAN+rVV10": {"on_each_member's_sign": {"agree": 3, "disagree": 0}, "on_each_pair's_order": {"agree": 3, "disagree": 0}, "mean_difference": 0.107, "mean_absolute_difference_as_percent_of_the_mean_size": 13.0, "mean_absolute_difference_in_changes_between_members_as_percent_of_their_mean_size": 9.8}, "rev-vdW-DF2 against r²SCAN+rVV10": {"on_each_member's_sign": {"agree": 3, "disagree": 0}, "on_each_pair's_order": {"agree": 3, "disagree": 0}, "mean_difference": -0.00333, "mean_absolute_difference_as_percent_of_the_mean_size": 7.7, "mean_absolute_difference_in_changes_between_members_as_percent_of_their_mean_size": 9.8}, "HSE06+D3(BJ) against r²SCAN+rVV10": {"on_each_member's_sign": {"agree": 2, "disagree": 0}, "on_each_pair's_order": {"agree": 1, "disagree": 0}, "mean_difference": 0.085, "mean_absolute_difference_as_percent_of_the_mean_size": 9.8, "mean_absolute_difference_in_changes_between_members_as_percent_of_their_mean_size": 1.7}}}]}